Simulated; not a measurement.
{"property": "how strain changes a point defect's energies", "host": "α-Al2O3", "formula": "Al2O3", "defect": "Cl on a site of O paired with F on a site of O", "symbol": "Cl_O–F_O", "method": "Plane-wave PAW DFT, in a supercell of 190 sites with one k-point away from Γ, Gaussian smearing of 0.01 eV and no symmetry, at 0 K and without vibrations, dispersion or spin–orbit coupling. Each charge starts from its own lowest site, structure and spin, which a search of many sites, rebonded shapes and random moves had found in r²SCAN and HSE06, without strain and with an older build. HSE06 relaxed the atoms to 0.005 eV/Å without strain, and to 0.01 at each strain of the series. DD-r²SCAN and r²SCAN each moved the atoms again, without strain. Each method has its own lattice and elastic constants, and its cutoff's middle is 510 eV in HSE06, 570 eV in DD-r²SCAN and 570 eV in r²SCAN. DD-r²SCAN is a dielectric-dependent global hybrid on r²SCAN, whose 32.2% of exact exchange is the inverse of r²SCAN's optical permittivity. G₀W₀ gives only the slope of the host's gap, on r²SCAN's orbitals and lattice and among 4×4×4 k-points. Each relaxed cell was searched for lower electronic states. A strained one starts from the unstrained structure and magnetic order, so another form may come lower under strain. Dipoles come from the stress less the perfect supercell's, averaged over the defect's own symmetry. Charged formation energies have Kumagai and Oba's correction, with r²SCAN's static permittivity and its slope in the strain. Their dipoles take the band edge's own slope, in place of the program's estimated offset.", "known_error": "Against measurements, and as a share of their mean size, HSE06 missed the volumes of 12 dopants in Si, Ge, GaAs and diamond by 20% on average, the pressure shifts of 16 levels in Si, Ge, GaAs and InP by 19%, and the traceless dipoles of 6 defects in Si and diamond by 26%, with every clear sign right. Most of those levels' shifts are largely the band's own. No other host was checked, and so no oxide or nitride.", "definitions": "Strain and stress are positive in tension. The conventional cell's a lies along x and its b in the plane of x and y, and tensors are listed as xx, yy, zz, yz, xz and xy. The elastic dipole is minus the formation energy's slope in the strain, with the atoms' chemical potentials fixed. The relaxation volume is that energy's slope in the pressure, where 1 Å³ is 6.24 meV/GPa. It's the crystal's change of volume at a fixed number of sites. An atom's listed neighbours are only its nearest, and may leave out bonds that are over about a tenth longer. A charged defect's values depend on where its electrons go, and have the Fermi level tied to the valence band's top unless they name the conduction band. Where a strain splits either edge, dipoles and slopes take its mean, while the series takes the highest valence state and the lowest conduction one. Under biaxial strain the crystal is a film on the named plane with a free face, and under uniaxial stress a bar along the named direction with free sides, both by linear elasticity. Slopes are for the printed orientation under each equivalent plane or direction. The series takes at each sign the one that lowers the energy most, as if the defect could turn. Each charge is oriented and turned by itself, so the difference of two charges' printed slopes needn't be a level's. The values hold only for the printed form and its copies under the host's symmetry. Any form on an unlike site or along an unlike bond wasn't strained, though it can lie close in energy and have slopes of the other sign.", "notes": ["At the charge +2: In the search this pair lay above its separated parts at every Fermi level, so it isn't bound, and would last only while they can't move.", "By the search it can also take the charge +3, at which it wasn't strained."], "host_crystal": {"space_group": "R-3c", "a_b_c_Å": {"HSE06": [4.753, 4.753, 12.98], "DD-r²SCAN": [4.719, 4.719, 12.89], "r²SCAN": [4.759, 4.759, 12.996]}, "volume_per_atom_Å3": {"HSE06": 8.46, "DD-r²SCAN": 8.29, "r²SCAN": 8.5}, "bulk_modulus_GPa": {"HSE06": 258, "DD-r²SCAN": 277, "r²SCAN": 255}, "elastic_constants_in_HSE06_GPa": {"C11": 500, "C12": 166, "C13": 121, "C14": 21, "C24": -21, "C33": 503, "C44": 150, "C56": 21, "C66": 167}, "band_gap_eV": {"HSE06": 8.17, "DD-r²SCAN": 10.51, "r²SCAN": 7.15}, "gap_under_pressure_meV_per_GPa": {"HSE06": 51.3, "DD-r²SCAN": 50.2, "r²SCAN": 49.6, "G₀W₀": 56.8}, "dipole_to_add_per_unit_charge_for_the_conduction_band_in_HSE06_eV": [17.6, 17.6, 5.3, 0.0, 0.0, 0.0]}, "states": [{"charge": 2, "net_spin_μB": 0, "structure_in_HSE06": {"point_group_within_0.1_Å": "1", "in_words": "One Cl has 3 Al at 2.14 to 2.22 Å, and lies 0.18 Å from a site of O, which in the perfect crystal has 4 neighbours at a mean 1.91 Å. One F has 2 Al at 1.85 to 1.89 Å and 1 Al at 2.20 Å, and lies 0.22 Å from a site of O, which in the perfect crystal has 4 neighbours at a mean 1.91 Å. One Al lies between the sites, with 3 O at 1.79 to 1.81 Å, 3 O at 2.04 to 2.11 Å and 1 Al at 2.54 Å. A site of Al, which in the perfect crystal has 6 neighbours at a mean 1.91 Å, is empty, with 1 Cl at 1.83 Å, 3 O at 1.87 to 1.98 Å, 1 O at 2.15 Å and 1 F at 2.17 Å from its middle.", "nearest_atoms_Å": ["F 1.41 -0.33 1.13", "Al -0.28 -0.31 -1.77", "Cl -0.88 0.94 0.91", "O 0.51 -1.78 -1.13", "O 0.70 1.10 -1.20", "O -1.99 -0.20 -1.21", "Al 2.22 -1.77 1.97", "Al 2.15 1.10 0.15", "O -1.07 -1.58 -3.16", "O -0.95 1.05 -3.18", "O 1.28 -0.38 -3.19", "Al -0.16 2.63 2.02", "Al -2.85 1.07 0.08", "O -0.97 -1.64 1.26", "Al -0.29 -0.46 2.53", "Al -0.25 -0.31 -4.31"]}, "Bader_charges_and_volumes_in_HSE06": "Cl -0.88 e and 17.3 Å³; F -0.93 e and 10.9 Å³; Al +2.58 e and 3.2 Å³; the perfect host's Al +2.59 e and 3.1 Å³; the perfect host's O -1.72 e and 12.0 Å³", "elastic_dipole_eV": {"HSE06": [19.4, 13.5, 40.4, -2.9, 4.9, 0.8], "DD-r²SCAN": [20.4, 14.2, 41.9, -2.9, 5.3, 0.8], "r²SCAN": [19.5, 13.6, 40.6, -2.8, 4.9, 0.8]}, "relaxation_volume_Å3": {"HSE06": 15.6, "DD-r²SCAN": 15.1, "r²SCAN": 15.7}, "relaxation_volume_with_the_Fermi_level_at_the_conduction_band_Å3": {"HSE06": 32.0, "DD-r²SCAN": 31.2, "r²SCAN": 31.6}, "slopes_of_the_formation_energy": {"meV_per_%_of_biaxial_strain": {"(0 0 1)": {"HSE06": -134, "DD-r²SCAN": -144, "r²SCAN": -140}}, "meV_per_%_of_strain_under_uniaxial_stress": {"[1 0 0]": {"HSE06": -91, "DD-r²SCAN": -97, "r²SCAN": -93}, "[0 1 0]": {"HSE06": -24, "DD-r²SCAN": -27, "r²SCAN": -26}, "[1 1 0]": {"HSE06": -26, "DD-r²SCAN": -29, "r²SCAN": -28}}}}, {"charge": 0, "net_spin_μB": 0, "structure_in_HSE06": {"point_group_within_0.1_Å": "1", "in_words": "One Cl has 4 Al at 2.17 to 2.34 Å, and lies 0.25 Å from a site of O, which in the perfect crystal has 4 neighbours at a mean 1.91 Å. One F lies between the sites, with 2 Al at 1.75 to 1.88 Å. One Al lies between the sites, with 2 O at 1.80 to 1.86 Å, 1 F at 1.88 Å, 1 Cl at 2.22 Å and 1 Al at 2.42 Å. A site of Al, which in the perfect crystal has 6 neighbours at a mean 1.91 Å, is empty, with 1 Cl at 1.64 Å, 3 O at 1.96 to 2.10 Å and 1 O at 2.27 Å from its middle. A site of O, which in the perfect crystal has 4 neighbours at a mean 1.91 Å, is empty, with 3 Al at 1.93 to 2.13 Å from its middle. The host's other largest moves are O by 0.34 Å.", "nearest_atoms_Å": ["Cl 1.56 -0.71 -0.27", "Al -0.64 -0.53 0.03", "F -0.16 1.28 0.19", "Al 0.19 2.17 -1.27", "O -0.76 -2.27 -0.43", "O -1.41 -0.64 1.72", "Al -2.28 0.59 -1.68", "O 0.81 -2.05 1.89", "Al -2.47 0.74 0.97", "Al 2.54 -2.30 -1.38", "Al 2.51 0.79 1.11", "O 1.00 0.62 2.04", "Al 2.55 0.76 -1.79"]}, "Bader_charges_and_volumes_in_HSE06": "Cl -0.93 e and 16.9 Å³; F -0.98 e and 9.4 Å³; Al +1.28 e and 8.5 Å³", "elastic_dipole_eV": {"HSE06": [34.5, 32.5, 23.6, 6.4, -0.8, 5.8], "DD-r²SCAN": [36.7, 33.8, 24.7, 6.7, -0.8, 6.2], "r²SCAN": [34.6, 32.5, 23.7, 6.4, -0.7, 5.9]}, "relaxation_volume_Å3": {"HSE06": 18.6, "DD-r²SCAN": 18.2, "r²SCAN": 18.8}, "slopes_of_the_formation_energy": {"meV_per_%_of_biaxial_strain": {"(0 0 1)": {"HSE06": -556, "DD-r²SCAN": -586, "r²SCAN": -559}}, "meV_per_%_of_strain_under_uniaxial_stress": {"[1 0 0]": {"HSE06": -196, "DD-r²SCAN": -213, "r²SCAN": -199}, "[0 1 0]": {"HSE06": -128, "DD-r²SCAN": -133, "r²SCAN": -129}, "[1 1 0]": {"HSE06": -261, "DD-r²SCAN": -274, "r²SCAN": -264}}}}, {"charge": -2, "net_spin_μB": 0, "structure_in_HSE06": {"point_group_within_0.1_Å": "1", "in_words": "One F lies between the sites, with 2 Al at 1.78 Å and 1 O at 2.09 Å. One Cl has 3 Al at 2.19 to 2.31 Å, 1 F at 2.34 Å and 1 Al at 2.48 Å, and lies 0.27 Å from a site of O, which in the perfect crystal has 4 neighbours at a mean 1.91 Å. One Al lies between the sites, with 1 F at 1.78 Å, 2 O at 1.94 to 2.07 Å and 2 Al at 2.31 to 2.44 Å. A site of O, which in the perfect crystal has 4 neighbours at a mean 1.91 Å, is empty, with 3 Al at 1.91 to 2.12 Å from its middle. A site of Al, which in the perfect crystal has 6 neighbours at a mean 1.91 Å, is empty, with 1 Cl at 1.70 Å, 2 O at 1.94 to 1.97 Å and 2 O at 2.17 to 2.25 Å from its middle. The host's other largest moves are O by 0.47 Å, O by 0.39 Å, O by 0.37 Å and Al by 0.36 Å.", "nearest_atoms_Å": ["Cl 1.61 0.47 0.14", "Al -0.79 -0.10 0.38", "F -0.18 0.03 -1.29", "Al -0.01 0.52 -2.99", "Al 0.03 -2.19 -1.29", "O -1.45 0.51 2.10", "O -1.02 1.91 -0.06", "Al 0.16 -2.14 1.32", "O 1.20 -1.10 -2.36", "Al -2.66 -0.80 -0.79", "O 0.86 1.89 2.30", "O -1.86 0.64 -2.52", "Al 2.42 2.01 1.46", "Al 2.57 -1.11 -1.07", "O 0.86 -0.84 2.39", "Al 2.48 1.95 -1.41", "O -3.36 0.84 -0.11"]}, "Bader_charges_and_volumes_in_HSE06": "F -0.98 e and 8.4 Å³; Cl -0.93 e and 16.8 Å³; Al +2.24 e and 4.4 Å³", "elastic_dipole_eV": {"HSE06": [65.7, 46.7, 25.0, 4.7, 2.6, -6.5], "DD-r²SCAN": [69.0, 49.2, 25.9, 4.6, 3.3, -7.1], "r²SCAN": [65.5, 46.3, 24.5, 4.5, 2.6, -6.5]}, "relaxation_volume_Å3": {"HSE06": 28.0, "DD-r²SCAN": 27.4, "r²SCAN": 28.1}, "relaxation_volume_with_the_Fermi_level_at_the_conduction_band_Å3": {"HSE06": 11.6, "DD-r²SCAN": 11.3, "r²SCAN": 12.2}, "slopes_of_the_formation_energy": {"meV_per_%_of_biaxial_strain": {"(0 0 1)": {"HSE06": -1004, "DD-r²SCAN": -1057, "r²SCAN": -1002}}, "meV_per_%_of_strain_under_uniaxial_stress": {"[1 0 0]": {"HSE06": -467, "DD-r²SCAN": -493, "r²SCAN": -469}, "[0 1 0]": {"HSE06": -371, "DD-r²SCAN": -398, "r²SCAN": -374}, "[1 1 0]": {"HSE06": -217, "DD-r²SCAN": -228, "r²SCAN": -218}}}}], "levels": [{"transition": "(+2/0)", "notes": ["These charges' lowest forms are different centres, on unlike sites, along unlike axes or with their parts exchanged. So this level and its shifts hold only if the defect can move from one to the other."], "above_the_valence_band_eV": {"HSE06": 6.83, "DD-r²SCAN": 8.15, "r²SCAN": 6.03}, "growth_of_its_distance_from_the_valence_band_meV_per_GPa": {"HSE06": 10, "DD-r²SCAN": 10, "r²SCAN": 10}, "growth_of_its_distance_from_the_conduction_band_meV_per_GPa": {"HSE06": 42, "DD-r²SCAN": 40, "r²SCAN": 40}}, {"transition": "(0/-2)", "notes": ["These charges' lowest forms are different centres, on unlike sites, along unlike axes or with their parts exchanged. So this level and its shifts hold only if the defect can move from one to the other."], "above_the_valence_band_eV": {"HSE06": 7.61, "DD-r²SCAN": 8.95, "r²SCAN": 6.86}, "growth_of_its_distance_from_the_valence_band_meV_per_GPa": {"HSE06": 29, "DD-r²SCAN": 29, "r²SCAN": 29}, "growth_of_its_distance_from_the_conduction_band_meV_per_GPa": {"HSE06": 22, "DD-r²SCAN": 22, "r²SCAN": 21}}], "agreement_of_the_methods": "Each of the defect's volumes and slopes has 3 methods. Of the 21 that aren't close to zero, they agree on every sign, and their range is a median 5% of the largest size. They agree on the order of the charges' volumes.", "series_in_HSE06": {"hydrostatic_pressure": {"volume_change_%": [-1.5, 0.0, 1.5], "pressure_GPa": [3.99, 0.0, -3.74], "band_gap_eV": [8.369, 8.17, 7.973], "charge_+2": {"change_in_formation_energy_meV": [376, 0, -372], "the_same_at_the_conduction_band_meV": [774, 0, -767], "mean_distance_from_Cl_to_its_3_nearest_Al_Å": [2.158, 2.17, 2.183], "mean_distance_from_F_to_its_2_nearest_Al_Å": [1.862, 1.871, 1.879]}, "charge_0": {"change_in_formation_energy_meV": [451, 0, -449], "mean_distance_from_Cl_to_its_4_nearest_Al_Å": [2.233, 2.247, 2.261], "mean_distance_from_F_to_its_2_nearest_Al_Å": [1.808, 1.813, 1.819]}, "charge_-2": {"change_in_formation_energy_meV": [674, 0, -674], "mean_distance_from_F_to_its_2_nearest_Al_Å": [1.772, 1.778, 1.786], "mean_distance_from_Cl_to_its_3_nearest_Al_Å": [2.222, 2.233, 2.244]}, "(+2/0)_between_different_centres_above_the_valence_band_eV": [6.869, 6.831, 6.793], "(0/-2)_between_different_centres_above_the_valence_band_eV": [7.723, 7.612, 7.499]}, "biaxial_strain_on_(0 0 1)": {"strain_%": [-2.0, -1.0, 0.0, 1.0, 2.0], "stress_GPa": [-13.01, -6.29, 0.0, 5.88, 11.37], "volume_change_per_unit_strain": 1.52, "band_gap_eV": [8.594, 8.408, 8.17, 7.843, 7.519], "rise_of_the_valence_top_beyond_its_mean_slope_meV": [222, 88, 0, -2, -6], "charge_+2": {"change_in_formation_energy_meV": [703, 305, 0, -134, -274], "the_same_at_the_conduction_band_meV": [1551, 781, 0, -788, -1576], "mean_distance_from_Cl_to_its_3_nearest_Al_Å": [2.148, 2.159, 2.17, 2.182, 2.195], "mean_distance_from_F_to_its_2_nearest_Al_Å": [1.848, 1.859, 1.871, 1.882, 1.893]}, "charge_0": {"change_in_formation_energy_meV": [1085, 551, 0, -560, -1126], "mean_distance_from_Cl_to_its_4_nearest_Al_Å": [2.216, 2.231, 2.247, 2.264, 2.281], "mean_distance_from_F_to_its_2_nearest_Al_Å": [1.816, 1.812, 1.813, 1.818, 1.823]}, "charge_-2": {"change_in_formation_energy_meV": [1477, 802, 0, -1018, -2091], "mean_distance_from_F_to_its_2_nearest_Al_Å": [1.826, 1.8, 1.778, 1.775, 1.776], "mean_distance_from_Cl_to_its_3_nearest_Al_Å": [2.21, 2.221, 2.233, 2.249, 2.265]}, "(+2/0)_between_different_centres_above_the_valence_band_eV": [7.022, 6.954, 6.831, 6.618, 6.405], "(0/-2)_between_different_centres_above_the_valence_band_eV": [7.808, 7.737, 7.612, 7.383, 7.13]}, "uniaxial_stress_along_[1 0 0]_unless_another_is_named": {"strain_%": [-1.0, 0.0, 1.0], "stress_GPa": [-4.3, 0.0, 4.23], "volume_change_per_unit_strain": 0.53, "band_gap_eV": [8.242, 8.17, 8.053], "rise_of_the_valence_top_beyond_its_mean_slope_meV": [40, 0, 0], "charge_+2": {"direction": ["[0 1 0]", null, "[1 0 0]"], "change_in_formation_energy_meV": [102, 0, -91], "the_same_at_the_conduction_band_meV": [246, 0, -325], "mean_distance_from_Cl_to_its_3_nearest_Al_Å": [2.167, 2.17, 2.178], "mean_distance_from_F_to_its_2_nearest_Al_Å": [1.859, 1.871, 1.865]}, "charge_0": {"direction": ["[0 1 0]", null, "[1 1 0]"], "change_in_formation_energy_meV": [128, 0, -268], "mean_distance_from_Cl_to_its_4_nearest_Al_Å": [2.243, 2.247, 2.255], "mean_distance_from_F_to_its_2_nearest_Al_Å": [1.806, 1.813, 1.822]}, "charge_-2": {"direction": ["[1 1 0]", null, "[1 0 0]"], "change_in_formation_energy_meV": [132, 0, -472], "mean_distance_from_F_to_its_2_nearest_Al_Å": [1.785, 1.778, 1.785], "mean_distance_from_Cl_to_its_3_nearest_Al_Å": [2.225, 2.233, 2.232]}, "(+2/0)_between_different_centres_above_the_valence_band_eV": [6.844, 6.831, 6.742], "(0/-2)_between_different_centres_above_the_valence_band_eV": [7.615, 7.612, 7.51]}}, "run_times": ["HSE06 relaxation and search for lower states of the perfect supercell, in the DFT code (190 atoms): 35 s on one H200.", "HSE06 relaxation and search for lower states, in the DFT code, 3 runs (190 atoms): 2,113 to 2,280 s each on 8 vCPUs (AMD EPYC 9755).", "HSE06 relaxations and searches for lower states under strain of the perfect supercell, in the DFT code (190 atoms): 43 s on one H100.", "HSE06 relaxations and searches for lower states under strain of the perfect supercell, in the DFT code, 4 runs (190 atoms): 38 to 74 s each on one H200.", "HSE06 relaxations and searches for lower states under strain, in the DFT code, 3 runs (190 atoms): 7,348 to 32,828 s each on 8 vCPUs (AMD EPYC, Intel Xeon).", "DD-r²SCAN relaxation and search for lower states of the perfect supercell, in the DFT code (190 atoms): 36 s on one H200.", "DD-r²SCAN relaxation and search for lower states, in the DFT code, 3 runs (190 atoms): 40 to 41 s each on one H100.", "r²SCAN relaxation and search for lower states of the perfect supercell, in the DFT code (190 atoms): 118 s on 8 vCPUs (AMD EPYC).", "r²SCAN relaxation and search for lower states, in the DFT code, 3 runs (190 atoms): 127 to 228 s each on 8 vCPUs (AMD EPYC 9755)."]}